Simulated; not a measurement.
{"formula": "Fr2TlInBr6", "space_group": "Fm-3m", "property": "effective masses", "method": {"name": "r²SCAN+rVV10 without spin–orbit coupling or phonons, as the bare bands' conductivity masses, averaged over each edge's carriers at 300 K", "program": "The DFT code and BoltzTraP2 26.3.1", "known_error": "In our tests against HSE06 with spin–orbit coupling, r²SCAN's mean masses were 8% off for the electrons of 12 semiconductors and 13% off for the holes of nine, which were mostly too light."}, "notes": ["The distance to the next band is the least at one k-point, among the states within 0.1 eV of the edge.", "Spin–orbit coupling on its heavy atoms can change the masses markedly.", "The remaining notes are on the crystal's structure and ground state.", "Nearly all the compounds of Fr from which the hull is built are copies of like elements' compounds, so a missing competing phase is likelier than usual.", "Without spin–orbit coupling, the gap in r²SCAN+rVV10 of a halide of Tl or Pb is typically about 10% too narrow."], "values": {"electron_mass_mₑ": 0.32, "electron_density_of_states_mass_mₑ": 0.79, "effective_density_of_conduction_states_at_300_K_per_cm3": 1.8e+19, "conduction_bottom_at": "L", "distance_to_the_next_conduction_band_eV": 3.11, "hole_mass_mₑ": 0.61, "hole_density_of_states_mass_mₑ": 2.1, "effective_density_of_valence_states_at_300_K_per_cm3": 7.8e+19, "valence_top_at": "X", "distance_to_the_next_valence_band_eV": 0.88}, "structure": {"cell": {"a": 11.527}, "sites": [["Fr", "8c", 0.25, 0.25, 0.25], ["Tl", "4a", 0, 0, 0], ["In", "4b", 0.5, 0.5, 0.5], ["Br", "24e", 0.2678, 0, 0]], "relaxed_in": "r²SCAN+rVV10", "starting_structure": "a guess, made by putting other elements into another crystal's structure, with its cell estimated from like compounds, by learned potentials and a fit to DFT's volumes"}, "ground_state": {"method": "r²SCAN+rVV10", "program": "dft", "energy_above_hull_meV_per_atom": 13, "magnetic_order": "none"}, "run_times": {"this_property": ["r²SCAN+rVV10 single point with band energies (10 atoms, 3×3×3 k-mesh, bands at 10 k-points): 14 s on 4 vCPUs (AMD EPYC).", "r²SCAN+rVV10 single point with band energies, 5 runs (10 atoms, 3×3×3 k-mesh): from 14 s (bands at 61 k-points) to 43 s (bands at 248 k-points) on 16 vCPUs, summing to 2.3 min.", "BoltzTraP2, band interpolation and Boltzmann transport (10 atoms, 2 bands, 421 irreducible k-points): 5 s on 4 vCPUs (AMD EPYC).", "Together these used 39 vCPU-minutes."]}}